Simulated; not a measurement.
{"formula": "KSbPo2", "space_group": "C2/c", "property": "band gap", "method": {"name": "HSE06, without phonons or spin–orbit coupling, but for the values that name the coupling", "program": "dft", "known_error": "We have no test against measurement on compounds of Po or At, and in our tests on 56 of Tl, Pb or Bi, HSE06 without spin–orbit coupling missed the measured gap by 0.5 eV on average, and was usually too wide."}, "notes": ["HSE06's band edges were sought on its k-mesh, at points where the ground state's bands lie at or near their edges, and where its own levels pointed to a narrower gap. So a place that symmetry doesn't fix is usually taken from those bands, and is only rough.", "The change that spin–orbit coupling makes to the gap is from HSE06 made self-consistent with it.", "The gap with the coupling is the one to compare with measurement.", "In our tests on 16 gaps under 4 eV, HSE06 with the coupling was 0.2 eV narrower than measured on average, and it can be 1 eV narrower in an ionic crystal.", "Coordinates of k are in the reciprocal axes of the conventional cell.", "The remaining notes are on the crystal's structure and ground state.", "Nearly all the compounds of Po from which the hull is built are copies of like elements' compounds, so a missing competing phase is likelier than usual.", "The ground state's two gaps alone don't show whether spin–orbit coupling has inverted the bands."], "caution": "Some of these results are doubtful; see the notes after them.", "values": {"band_gap_eV": 0.9, "gap_type": "indirect", "valence_top_at": "near k = (0.22, 1, −0.22)", "conduction_bottom_at": "near k = (0.88, 0, −0.63)", "least_direct_gap_eV": 0.98, "least_direct_gap_at": "near k = (0.17, 1, −0.25)", "band_gap_with_spin_orbit_eV": 0.5, "least_direct_gap_with_spin_orbit_eV": 0.64}, "structure": {"cell": {"a": 9.066, "b": 10.508, "c": 7.928, "beta": 120.45}, "sites": [["K", "4e", 0, 0.1643, 0.25], ["Sb", "4e", 0, 0.579, 0.25], ["Po", "8f", 0.239, 0.4113, 0.2167]], "relaxed_in": "r²SCAN+rVV10", "starting_structure": "a guess, made by putting other elements into another crystal's structure, with its cell estimated from like compounds, by learned potentials and a fit to DFT's volumes"}, "ground_state": {"method": "r²SCAN+rVV10", "program": "dft", "energy_above_hull_meV_per_atom": 48, "band_gap_eV": 0.62, "band_gap_with_spin_orbit_eV": 0.29, "magnetic_order": "none"}, "notes_on_the_results": {"notes": ["At their nearest, the two edges' k-points lie 0.19 Å⁻¹ apart.", "In so narrow a gap the coupling may have inverted the bands, which this calculation doesn't check.", "The remaining notes are on the crystal's structure and ground state.", "Another structure of this formula, one built by analogy with a form of NaSbTe₂, in space group R-3m, lies 21 meV per atom below the crystal."]}, "run_times": {"this_property": ["HSE06 single point with band energies, 3 runs (8 atoms, bands at 7 k-points): from 29 s (16 k-points) to 73 s (48 k-points) on 16 vCPUs (Intel Xeon), summing to 2.8 min.", "HSE06+SOC single point with band energies, 3 runs (8 atoms, 32 k-points): from 9.9 min (bands at 4 k-points) to 23 min (bands at 10 k-points) on 32 vCPUs (Intel Xeon), summing to 51 min.", "Together these used 28 vCPU-hours."]}}